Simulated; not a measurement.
{"formula": "LaPd8P2", "space_group": "C2/m", "property": "Bader charges", "method": {"name": "r²SCAN, with Bader's analysis of the density", "program": "our DFT code", "known_error": "In our tests on over 100 crystals, our DFT code's and VASP's mean charges of an element differed by 0.01 e in the median, and by about 0.3 e at most, in perchlorates, where our DFT code's match a calculation with all the electrons."}, "notes": ["Sites are numbered by element in the order of the structure's list, and are given only where an element's atoms differ by 0.05 e or more.", "A Bader charge is not an oxidation state: in a salt it's usually smaller, and in an alloy it also counts how the atoms share the space.", "Our own script averages the atoms' charges, and gives any maximum of the density on a bond between two like atoms of a non-metal or metalloid to those atoms.", "Electrons between the atoms, as in an electride, count as an atom's unless the density has a maximum there."], "values": {"mean_charges_e": {"La": 1.69, "Pd": -0.2, "P": -0.03}, "charges_of_unlike_sites_e": {"Pd1": -0.15, "Pd2": -0.26, "Pd3": -0.24, "Pd4": -0.16}, "mean_basin_volumes_Å3": {"La": 20.1, "Pd": 16.5, "P": 13.3}}, "structure": {"cell": {"a": 11.889, "b": 4.09, "c": 9.321, "beta": 127.86}, "sites": [["La", "2a", 0, 0, 0], ["Pd", "4i", 0.0286, 0, 0.3733], ["Pd", "4i", 0.2616, 0, 0.9046], ["Pd", "4i", 0.321, 0, 0.6496], ["Pd", "4i", 0.34, 0, 0.3589], ["P", "4i", 0.4375, 0, 0.2118]], "relaxed_in": "r²SCAN", "starting_structure": "a guess, made by putting other elements into a known structure and scaling its cell"}, "ground_state": {"method": "r²SCAN", "program": "our DFT code", "energy_above_hull_meV_per_atom": 0, "magnetic_order": "none"}, "run_times": {"this_property": ["Our DFT code, r²SCAN single point with Bader charges (11 atoms, 540 k-points): 22 s on 16 vCPUs (Intel Xeon)."]}}